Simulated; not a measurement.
{"film": "amorphous InGaZnO₄ of low density (5.53 g/cm³)", "defect": "an added N₂ molecule", "series": "N₂ molecules in amorphous InGaZnO₄ of low density (5.53 g/cm³), from site to site", "method": "Plane-wave PAW DFT in our DFT code, at the one k-point (¼, ¼, ¼) and at the film's own fixed lattice. r²SCAN found the structures, with the middle of a smooth cutoff at 330 eV in the searches and then at 540 eV. HSE06, DD-PBE0 and HISS are single points at those structures, at 510 eV. DD-PBE0 has 1/ε∞ = 0.292 of exact exchange, by the film's calculated ε∞, and HISS is a double range-separated hybrid. An even number of electrons was relaxed without spin, and then tested for a lower magnetic state in r²SCAN, but not in the hybrids. \"HSE06, relaxed\" is no single point, but has each structure converged again in HSE06. At each charge DFT relaxed starting structures about the site. Where a first round of those gave a form of the wanted sort, with an even number of electrons, a learned potential proposed more. The lowest form of that sort was taken, which needn't be the lowest in the cell. Where hops were searched, it then settled, step by step, into any lower minimum that it reaches with its charge kept, either over less than 0.2 eV or, if that minimum is no hop away, by a way no higher than its lowest hop. The film wasn't annealed about it. Only whole, neutral N₂ was searched. The first starts lay within about 3.5 Å of the chosen O, and were followed wherever they relaxed to. No dispersion correction was added, which would lower a molecule's energy in the film. Its turning and rattling are treated as harmonic vibrations, which is crude in a wide void. A formation energy counts from the free molecule at rest. The edges are from a 2×2×2 mesh through Γ. Electrons that spread over more than a quarter of the atoms are the band's, and give no value. Atoms' charges and spins, lengths and harmonic wavenumbers are r²SCAN's, the last with all but the defect's own atoms held. A free energy adds the ideal gases, those atoms' modes and an O₂'s spin states, less the chosen O's three modes for each O of the film that those atoms include or replace, and no other change in the film's vibrations or edges. To see whether the glass itself had relaxed, each of r²SCAN's forms was undone and relaxed, which can miss a gain. A form one hop away wasn't, and may include one. It's the end of a hop that was recorded, and others may end lower. In, Ga and Zn count as bonded to O, F or N within 2.65, 2.35 and 2.5 Å, and to Cl within 0.35 more. Two anions are bonded within 2.1 Å, or 2.3 with Cl. A metal's count of O leaves out an added O₂. Its bond to O is broken or made if it passes that length by 0.15 Å on both sides. Coordinates are in Å from the middle of the defect's anions, or from the O that has most of a lone hole, as are a form's distances to the chosen site and to other forms. The film's change leaves out any atom that is added or taken out, with its bonds.", "film's_making": "The film is modelled by 8 cubic, periodic and stoichiometric cells of 168 atoms, with no surface and no hydrogen of their own. A learned potential cooled each from a melt, at 10 K/ps from 1,900 to 700 K, in a swollen box that it then released, which left it less dense, with wider voids. r²SCAN relaxed the cells to zero pressure, though a cube keeps a shear stress of about 1 GPa, and aged them: it put a vacancy (neutral, and +2) or a proton at each O, or a hydride beside each metal atom, relaxed, undid that and relaxed again, and kept any form that was over 0.04 eV lower with no O–O or metal–metal bond. A wider search can still find lower ones. A sputtered or ALD film isn't made so, and its structure may differ.", "known_errors": "At 30 sites of ten such defects in three compositions, r²SCAN's search was repeated with up to twice the starts and other random shakes. Of their 55 forms, 51 kept their energy within 0.05 eV. The other four differed by 0.3 to 0.5 eV (20 to 35% of r²SCAN's mean gap), two each way, so a search can miss a lower form. In cells four times as large, relaxed again in r²SCAN at the lower cutoff and with no new search, 55 formation energies moved by 0.13 eV, and 39 levels by 0.12 (root mean squares; both about 9% of that gap). Those of charged added O, of two holes and of two trapped electrons moved by up to 0.5. At the same structures, 16 r²SCAN levels differed in VASP by 0.04 eV, and 47 formation energies by 0.08 (root mean squares; 3 and 6% of that gap).", "lab_check": "No energy or level of this defect in an amorphous film was compared with a measurement, so those and their trends with composition are unchecked.", "cell": {"atoms": "In24 Ga24 Zn24 O96", "side_Å": 13.13, "film's_density_g/cm³": 5.53}, "site": "cell 3, site 116, an O that was chosen beside its cell's widest void", "cell's_gap_eV": {"r²SCAN": 1.5, "HSE06": 2.61, "DD-PBE0": 3.72, "HISS": 3.56, "HSE06, relaxed": 2.78}, "charges": [{"charge": "0", "starting_structures": "27", "it_is": "an N₂ molecule", "bonds": ["N–N at 1.093 Å"], "its_anions": [{"atom": "N", "its_metals_(and_how_many_O_each_has)": "none", "Bader_charge_e": -0.02}, {"atom": "N", "its_metals_(and_how_many_O_each_has)": "none", "Bader_charge_e": -0.02}], "from_the_chosen_site_Å": 2.77, "film's_change": {"furthest_move": "O by 0.16 Å"}, "atoms_within_3.5_Å_xyz": "N -0.01 -0.54 -0.08; N 0.01 0.54 0.08; O 2.52 -0.48 1.41; O -2.33 -1.51 1.21; O 1.30 1.68 -2.34; O -0.35 -0.93 -3.00; O -1.69 1.69 2.41", "its_own_atoms'_wavenumbers_cm⁻¹": [2410, 184, 132, 111, 87, 50], "formation_energy_eV": {"r²SCAN": 0.01, "HSE06": 0.25, "DD-PBE0": 0.23, "HISS": 0.16, "HSE06, relaxed": 0.26}, "to_add_for_a_free_energy_eV": {"against": "1 bar of N₂", "100 °C": 0.5}}], "notes": ["HSE06's relaxation of the perfect film moved an atom by 0.6 Å, so its formation energies may include a change of the film's own."], "note_on_the_runs": "A run of rough relaxations has up to four, with the time of all and the steps of the longest.", "run_times": ["rough r²SCAN relaxations of a search, in our DFT code, 8 runs (168 to 170 atoms): 144 to 982 s each on 4 vCPUs (AMD EPYC, Intel Xeon).", "relaxations with a learned potential, and not DFT (170 atoms): 9 s on one shared H100.", "r²SCAN relaxation and single point, in our DFT code, 2 runs (168 to 170 atoms): 216 to 265 s each on 8 vCPUs (AMD EPYC).", "single points in HSE06, DD-PBE0, HISS, with the search for lower states, in our DFT code (170 atoms): 43 s on one H100.", "HSE06 relaxation and single point, in our DFT code (170 atoms): 29 s on one H100.", "r²SCAN force constants by finite differences, in our DFT code, 2 runs (168 to 170 atoms): 316 to 1,235 s each on 8 vCPUs (AMD EPYC, Intel Xeon).", "the molecule N₂ in each method, with its modes, in our DFT code (2 atoms): 175 s on 8 vCPUs (AMD EPYC).", "rough r²SCAN relaxations of a search, in our DFT code (168 atoms): 63 s on 8 vCPUs (AMD EPYC).", "single points in HSE06, DD-PBE0, HISS, with the search for lower states, in our DFT code (168 atoms): 55 s on one H200.", "HSE06 relaxation and single point, in our DFT code (168 atoms): 26 s on one H200.", "single points in r²SCAN, HSE06, DD-PBE0, HISS, with the search for lower states, in our DFT code (168 atoms): 135 s on one H200.", "single points in HSE06, with the search for lower states, in our DFT code (168 atoms): 38 s on one H200."]}